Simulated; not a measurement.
{"material": "R-3m PtTe(0001) on P-4m2 HgCdTe₂(001) [zincblende (100)]", "family": "metals on semiconductors and insulators", "design": {"substrate": "HgCdTe2", "film": "PtTe", "fit": 1}, "method": "One abrupt interface between two stoichiometric slabs in vacuum, at 0 K, with the film strained to the substrate. Indices are on the axes of each space group's standard setting. Each crystal was relaxed beforehand in r²SCAN+rVV10 in VASP. The learned potential PET-MAD ranked its faces and endings, and with D3 chose the arrangement, and but for magnetic metals and some other magnets set the film's thinning and inner displacements and each slab's far face, which DFT holds as they are. r²SCAN+rVV10 in our DFT code (PAW, 480 eV, dipole correction) relaxed up to 6 Å on each side of the interface, and the same atoms of each slab alone, for up to three pairs of endings. The values are those of the pair with the highest work of separation less the cost of its two cuts, which is the potential's less what the bare slabs gain in DFT. Band edges are those of the unstrained bulk crystals in HSE06, plus any spin–orbit shift from r²SCAN in VASP, lined up by the atoms' potentials in each slab's middle, and followed to the interface along any field there.", "check_against_measurements": {"summary": "The barriers were compared with published measurements on 249 pairs, whatever face was measured and with a pair's two barriers related by its measured gap, and were 0.45 eV off for electrons and 0.53 for holes (root mean square), with the largest misses on wide gaps. Their differences between two substrates under one metal beat predicting none, though for electrons only narrowly without the gaps of over 5 eV, but those between two metals on one substrate didn't: they were 0.44 eV off against 0.38, though 70% of those measured at 0.2 eV or more had the right sign. The works were compared with those of 62 pairs, mostly from liquid drops on ceramics or glass and then raised by 28% (the median by which the solid metals' calculated surface energies exceed their liquids' measured surface tensions), and were 0.76 J/m² too high on average, most of all on nitrides, SiC and diamond, and their differences were worse than predicting none (1.04 against 0.54 J/m²). The dipole is unchecked. Where two metals' barriers were calculated to differ by 0.65 eV or more, the measured difference was typically a third of that, so a ranking of metals is the calculation's, and may not hold in real contacts. The 25 electron barriers that were calculated at 0.6 eV or less, with 1.5 eV or more for holes, were 0.5 eV too low on average. About a fifth of the library was added after this comparison: most of its magnets, ordered alloys and semimetals, every crystal of over 24 atoms, and those with Pr, Nd or a noble gas. Eleven electron barriers with those metals, seven of them Cr's, were then 0.77 eV off, or 0.43 without Cr on BN, which was 2.2 eV too low. Three more were stopped unfinished.", "properties": {"electron barrier": {"bar": "missed, with an error in a change of substrate of 0.63 eV, against a bar of 0.40 and 1.31 for predicting no change", "least_change_taken_as_resolved": "0.65 eV"}, "hole barrier": {"bar": "missed, with an error in a change of substrate of 0.80 eV, against a bar of 0.40 and 1.71 for predicting no change", "least_change_taken_as_resolved": "0.8 eV"}}, "failed": {"a barrier's change between two metals on one substrate": "an error of 0.44 eV, against a bar of 0.40 and 0.38 for predicting no change", "work of separation": "an error in a change of 1.04 J/m², against a bar of 0.45 and 0.54 for predicting no change"}}, "warnings": ["Spin–orbit coupling may close or invert HgCdTe₂'s gap, which these edges don't allow for, so they may be out by a few tenths of an eV.", "Under this face, HgCdTe₂'s ordered cell has planes with unlike shares of Hg and Cd, where a random alloy's are alike. So its bare levels and the values belong to this ordering and ending, and needn't be the alloy's.", "HgCdTe₂ is a small ordered cell, which stands for a crystal whose mixed atoms are usually disordered. Its gap and band edges may differ from a random one's by a few tenths of an eV.", "Nothing tests how far the two crystals would react in time, or whether this interface could be grown. Other faces, endings or oxygen contents can give very different values."], "caution": "Some of these results are doubtful; see the notes after them.", "substrate": {"formula": "HgCdTe2", "space_group": "P-4m2", "lattice_lengths_A": [4.609, 4.609, 6.555], "face": "(001)", "cells_in_the_ending": 2, "outer_planes_before_relaxing": "Hg, Te₂ at 1.6 Å", "on_the_relaxed_bare_face": "each element's outermost atom lies at a depth of 0.0 Å for Hg, 0.1 Å for Te and 1.8 Å for Cd", "hse06_gap_eV": 0.43, "r2scan_rvv10_gap_without_spin_orbit_coupling_eV": 0.29, "spin_orbit_coupling_included": true, "bare_ionisation_energy_eV": 5.07, "bare_electron_affinity_eV": 4.64}, "film": {"formula": "PtTe", "space_group": "R-3m", "lattice_lengths_A": [3.96, 3.96, 20.328], "face": "(0001)", "cells_in_the_ending": 1, "outer_planes_before_relaxing": "Te, Pt at 1.2 Å, Pt at 2.7 Å", "on_the_relaxed_bare_face": "each element's outermost atom lies at a depth of 0.0 Å for Te and 1.3 Å for Pt", "note": "The lattice lengths are the unstrained crystal's, and the bare levels the strained film's.", "bare_work_function_eV": 4.65}, "fit": "10 cells of PtTe(0001) on 6 of HgCdTe₂(001), with [10-10] along [110], in 127.5 Å² and 176 atoms; the film is strained by −1.2% and −5.0% in the plane and +4.7% along its normal", "values": {"electron_barrier_eV": 0.11, "hole_barrier_eV": 0.32, "work_of_separation_J_per_m2": 0.32, "shortest_distance_across_A": 3.19, "interface_dipole_eV": -0.1}, "standard_errors": {"electron_barrier_eV": 0.2, "hole_barrier_eV": 0.2, "interface_dipole_eV": 0.2}, "definitions": {"electron_barrier_eV": "The substrate's conduction edge less the Fermi level.", "hole_barrier_eV": "The Fermi level less the substrate's valence edge.", "work_of_separation_J_per_m2": "The energy to part the interface into two relaxed slabs, with the film still strained.", "shortest_distance_across_A": "The shortest distance between an atom of the substrate and one of the film.", "interface_dipole_eV": "How far joining raises the film's levels against the substrate's, from where a common vacuum level puts them.", "standard_errors": "Rough allowances for tied endings, a field in a slab, charge in r²SCAN's bands or a semimetal's gap on the k-mesh. They aren't statistical, and leave out the method's own error."}, "search": ["the learned potential PET-MAD, with D3's dispersion, relaxed 32 placings, and has a work of separation of 0.33 J/m² for this one", "HgCdTe₂(001) is made neutral by a partly filled outer plane, and ends, before relaxing and in 2 cells of its face, in Hg, Te₂ at 1.6 Å", "PtTe ends, before relaxing and in one cell of its face, in Te, Pt at 1.2 Å, Pt at 2.7 Å", "HgCdTe₂'s indices are on its ordered cell's axes, and its (001) is the (100) face of its parent zincblende"], "other_endings": [], "bonding": "shortest distance across 3.19 Å (Te–Hg, the film's atom first); contacts within 1.17 times their covalent radii and 0.7 Å of both atoms' shortest: none", "structure": {"cell_A": [[4.609, 4.609, 0.0], [-13.827, 13.827, 0.0], [0.0, 0.0, 51.2]], "symbols": "Hg Te Te Cd Cd Te Te Hg Hg Te Te Cd Cd Te Te Hg Hg Te Te Cd Cd Te Te Hg Hg Te Te Cd Cd Te Te Hg Hg Te Te Cd Cd Te Te Hg Hg Te Te Cd Cd Te Te Hg Hg Te Te Cd Cd Te Te Hg Hg Te Te Cd Cd Te Te Hg Hg Te Te Cd Cd Te Te Hg Hg Te Te Cd Cd Te Te Hg Hg Te Te Cd Cd Te Te Hg Hg Te Te Cd Cd Te Te Hg Te Pt Pt Te Te Pt Pt Te Te Pt Pt Te Te Pt Pt Te Te Pt Pt Te Te Pt Pt Te Te Pt Pt Te Te Pt Pt Te Te Pt Pt Te Te Pt Pt Te Te Pt Pt Te Te Pt Pt Te Te Pt Pt Te Te Pt Pt Te Te Pt Pt Te Te Pt Pt Te Te Pt Pt Te Te Pt Pt Te Te Pt Pt Te Te Pt Pt Te", "substrate_atoms": 96, "positions_from_the_learned_potential_A": [[0.0, 0.0, 6.71], [0.0, 6.58, 6.81], [-0.0, 2.63, 6.82], [-11.52, 16.12, 8.52], [2.3, 6.9, 8.52], [2.32, 4.6, 10.15], [-2.32, 4.6, 10.15], [0.0, 0.0, 11.8], [-0.0, 4.61, 11.8], [-0.0, 6.91, 13.44], [-0.0, 2.3, 13.44], [2.3, 2.3, 15.07], [2.3, 6.91, 15.07], [2.3, 4.61, 16.71], [-2.3, 4.61, 16.71], [0.0, 0.0, 18.35], [-0.0, 4.61, 18.35], [-0.0, 6.91, 20.0], [-0.0, 2.3, 20.0], [2.3, 2.3, 21.63], [2.3, 6.91, 21.63], [2.3, 4.61, 23.26], [-2.3, 4.61, 23.26], [0.0, 0.0, 24.91], [-0.0, 4.61, 24.91], [-0.01, 6.9, 26.56], [-0.01, 2.32, 26.56], [2.3, 2.31, 28.17], [2.3, 6.88, 28.18], [2.59, 4.59, 29.91], [-2.68, 4.58, 29.84], [-0.05, 4.61, 30.15], [-4.61, 4.61, 6.71], [-4.61, 11.19, 6.81], [-4.61, 7.24, 6.82], [-2.3, 6.91, 8.52], [-2.31, 11.51, 8.52], [-2.29, 9.21, 10.15], [-6.93, 9.21, 10.15], [-4.61, 4.61, 11.8], [-4.61, 9.22, 11.8], [-4.61, 11.52, 13.44], [-4.61, 6.91, 13.44], [-2.3, 6.91, 15.07], [-2.3, 11.52, 15.07], [-2.3, 9.22, 16.71], [-6.91, 9.22, 16.71], [-4.61, 4.61, 18.35], [-4.61, 9.22, 18.35], [-4.61, 11.52, 20.0], [-4.61, 6.91, 20.0], [-2.3, 6.91, 21.63], [-2.3, 11.52, 21.63], [-2.3, 9.22, 23.26], [-6.91, 9.22, 23.26], [-4.61, 4.61, 24.91], [-4.61, 9.22, 24.91], [-4.61, 11.51, 26.55], [-4.61, 6.93, 26.56], [-2.31, 6.91, 28.18], [-6.92, 6.92, 28.18], [-1.96, 9.23, 29.87], [-7.24, 9.21, 29.89], [-4.6, 9.18, 30.14], [-9.22, 9.22, 6.71], [-9.22, 15.8, 6.81], [-9.22, 11.85, 6.82], [-6.91, 11.51, 8.52], [-6.92, 16.12, 8.52], [-6.9, 13.82, 10.15], [-11.53, 13.82, 10.15], [-9.22, 9.22, 11.8], [-9.22, 13.83, 11.8], [-9.22, 16.13, 13.44], [-9.22, 11.52, 13.44], [-6.91, 11.52, 15.07], [-11.52, 11.52, 15.07], [-6.91, 13.83, 16.71], [-11.52, 13.83, 16.71], [-9.22, 9.22, 18.35], [-9.22, 13.83, 18.35], [-9.22, 16.13, 20.0], [-9.22, 11.52, 20.0], [-6.91, 11.52, 21.63], [-11.52, 11.52, 21.63], [-6.91, 13.83, 23.26], [-11.52, 13.83, 23.26], [-9.22, 9.22, 24.91], [-9.22, 13.83, 24.91], [-9.22, 16.12, 26.55], [-9.23, 11.53, 26.55], [-6.93, 11.48, 28.15], [-6.92, 16.13, 28.18], [-6.58, 13.79, 29.81], [-11.85, 13.84, 29.85], [-9.21, 13.8, 30.13], [-10.08, 15.74, 44.49], [-9.43, 13.62, 43.15], [-11.56, 14.26, 41.62], [-10.91, 12.14, 40.28], [-9.37, 13.68, 37.5], [-11.5, 14.32, 36.18], [-9.95, 15.89, 34.65], [-9.27, 13.77, 33.34], [0.98, 4.68, 44.49], [1.63, 2.56, 43.15], [-0.5, 3.2, 41.62], [0.15, 1.08, 40.28], [1.7, 2.63, 37.51], [-0.39, 3.29, 36.14], [1.18, 4.85, 34.61], [1.78, 2.71, 33.28], [0.06, 0.99, 44.49], [-8.51, 17.31, 43.15], [3.19, 4.12, 41.62], [-9.99, 15.83, 40.28], [-8.44, 17.37, 37.53], [3.28, 4.2, 36.17], [0.22, 1.14, 34.62], [-8.38, 17.44, 33.3], [-1.78, 7.44, 44.49], [-1.14, 5.33, 43.15], [-3.26, 5.96, 41.62], [-2.62, 3.84, 40.28], [-1.05, 5.41, 37.48], [-3.18, 6.05, 36.15], [-1.62, 7.62, 34.61], [-0.93, 5.5, 33.29], [-2.71, 3.76, 44.49], [2.55, 6.25, 43.15], [0.42, 6.89, 41.62], [1.07, 4.77, 40.28], [2.63, 6.34, 37.48], [0.52, 6.98, 36.13], [-2.52, 3.94, 34.61], [2.73, 6.44, 33.26], [-4.55, 10.21, 44.49], [-3.9, 8.09, 43.15], [-6.03, 8.73, 41.62], [-5.38, 6.61, 40.28], [-3.83, 8.15, 37.52], [-5.95, 8.8, 36.16], [-4.39, 10.36, 34.63], [-3.77, 8.22, 33.31], [-5.47, 6.52, 44.49], [-0.22, 9.01, 43.15], [-2.34, 9.65, 41.62], [-1.7, 7.53, 40.28], [-0.14, 9.09, 37.5], [-2.27, 9.71, 36.16], [-5.33, 6.66, 34.64], [-0.04, 9.17, 33.28], [-7.31, 12.97, 44.49], [-6.67, 10.86, 43.15], [-8.79, 11.49, 41.62], [-8.15, 9.37, 40.28], [-6.59, 10.93, 37.48], [-8.71, 11.57, 36.13], [-7.13, 13.14, 34.62], [-6.5, 11.03, 33.27], [-8.24, 9.29, 44.49], [-2.98, 11.78, 43.15], [-5.11, 12.42, 41.62], [-4.46, 10.3, 40.28], [-2.9, 11.84, 37.51], [-5.01, 12.5, 36.14], [-8.05, 9.44, 34.61], [-2.83, 11.92, 33.28], [-11.0, 12.05, 44.49], [-5.75, 14.54, 43.15], [-7.87, 15.18, 41.62], [-7.23, 13.06, 40.28], [-5.66, 14.62, 37.49], [-7.8, 15.26, 36.17], [-10.87, 12.2, 34.63], [-5.56, 14.72, 33.29]], "relaxed_positions_A": [[0.0, 0.0, 6.71], [0.0, 6.58, 6.81], [-0.0, 2.63, 6.82], [-11.52, 16.12, 8.52], [2.3, 6.9, 8.52], [2.32, 4.6, 10.15], [-2.32, 4.6, 10.15], [0.0, 0.0, 11.8], [0.0, 4.61, 11.8], [0.0, 6.91, 13.44], [0.0, 2.3, 13.44], [2.3, 2.3, 15.07], [2.3, 6.91, 15.07], [2.3, 4.61, 16.71], [-2.3, 4.61, 16.71], [0.0, 0.0, 18.35], [0.0, 4.61, 18.35], [0.0, 6.91, 20.0], [0.0, 2.3, 20.0], [2.3, 2.3, 21.63], [2.3, 6.91, 21.63], [2.3, 4.61, 23.26], [-2.3, 4.61, 23.26], [0.0, 0.0, 24.91], [0.0, 4.61, 24.91], [-0.01, 6.89, 26.54], [-0.0, 2.32, 26.54], [2.31, 2.32, 28.17], [2.3, 6.88, 28.17], [2.6, 4.6, 29.88], [-2.68, 4.58, 29.81], [-0.04, 4.61, 30.16], [-4.61, 4.61, 6.71], [-4.61, 11.19, 6.81], [-4.61, 7.24, 6.82], [-2.3, 6.91, 8.52], [-2.31, 11.51, 8.52], [-2.29, 9.21, 10.15], [-6.93, 9.21, 10.15], [-4.61, 4.61, 11.8], [-4.61, 9.22, 11.8], [-4.61, 11.52, 13.44], [-4.61, 6.91, 13.44], [-2.3, 6.91, 15.07], [-2.3, 11.52, 15.07], [-2.3, 9.22, 16.71], [-6.91, 9.22, 16.71], [-4.61, 4.61, 18.35], [-4.61, 9.22, 18.35], [-4.61, 11.52, 20.0], [-4.61, 6.91, 20.0], [-2.3, 6.91, 21.63], [-2.3, 11.52, 21.63], [-2.3, 9.22, 23.26], [-6.91, 9.22, 23.26], [-4.61, 4.61, 24.91], [-4.61, 9.22, 24.91], [-4.61, 11.5, 26.53], [-4.61, 6.93, 26.54], [-2.31, 6.91, 28.19], [-6.91, 6.92, 28.17], [-1.96, 9.24, 29.84], [-7.24, 9.21, 29.86], [-4.6, 9.19, 30.15], [-9.22, 9.22, 6.71], [-9.22, 15.8, 6.81], [-9.22, 11.85, 6.82], [-6.91, 11.51, 8.52], [-6.92, 16.12, 8.52], [-6.9, 13.82, 10.15], [-11.53, 13.82, 10.15], [-9.22, 9.22, 11.8], [-9.22, 13.83, 11.8], [-9.22, 16.13, 13.44], [-9.22, 11.52, 13.44], [-6.91, 11.52, 15.07], [-11.52, 11.52, 15.07], [-6.91, 13.83, 16.71], [-11.52, 13.83, 16.71], [-9.22, 9.22, 18.35], [-9.22, 13.83, 18.35], [-9.22, 16.13, 20.0], [-9.22, 11.52, 20.0], [-6.91, 11.52, 21.63], [-11.52, 11.52, 21.63], [-6.91, 13.83, 23.26], [-11.52, 13.83, 23.26], [-9.22, 9.22, 24.91], [-9.22, 13.83, 24.91], [-9.22, 16.12, 26.53], [-9.24, 11.53, 26.53], [-6.93, 11.48, 28.15], [-6.92, 16.13, 28.18], [-6.58, 13.79, 29.79], [-11.85, 13.85, 29.83], [-9.22, 13.81, 30.17], [-10.08, 15.73, 44.57], [-9.44, 13.61, 43.23], [-11.57, 14.25, 41.7], [-10.92, 12.13, 40.35], [-9.37, 13.68, 37.51], [-11.5, 14.33, 36.19], [-9.94, 15.9, 34.65], [-9.27, 13.77, 33.36], [0.98, 4.67, 44.57], [1.62, 2.55, 43.23], [-0.5, 3.19, 41.7], [0.14, 1.07, 40.35], [1.71, 2.63, 37.51], [-0.4, 3.28, 36.16], [1.18, 4.84, 34.62], [1.78, 2.71, 33.29], [0.05, 0.98, 44.57], [-8.52, 17.3, 43.23], [3.18, 4.11, 41.7], [-10.0, 15.82, 40.35], [-8.44, 17.37, 37.53], [3.28, 4.2, 36.19], [0.22, 1.14, 34.62], [-8.38, 17.44, 33.32], [-1.79, 7.43, 44.57], [-1.14, 5.32, 43.23], [-3.27, 5.95, 41.7], [-2.62, 3.83, 40.35], [-1.05, 5.4, 37.48], [-3.18, 6.05, 36.17], [-1.62, 7.62, 34.62], [-0.94, 5.49, 33.32], [-2.71, 3.75, 44.57], [2.54, 6.24, 43.23], [0.42, 6.88, 41.7], [1.06, 4.76, 40.35], [2.63, 6.33, 37.49], [0.52, 6.98, 36.15], [-2.53, 3.93, 34.62], [2.72, 6.43, 33.29], [-4.55, 10.2, 44.57], [-3.91, 8.08, 43.23], [-6.03, 8.72, 41.7], [-5.39, 6.6, 40.35], [-3.83, 8.15, 37.52], [-5.94, 8.8, 36.18], [-4.39, 10.36, 34.63], [-3.77, 8.22, 33.32], [-5.48, 6.51, 44.57], [-0.22, 9.0, 43.23], [-2.35, 9.64, 41.7], [-1.7, 7.52, 40.35], [-0.14, 9.09, 37.5], [-2.27, 9.72, 36.18], [-5.33, 6.66, 34.64], [-0.04, 9.17, 33.3], [-7.32, 12.96, 44.57], [-6.67, 10.85, 43.23], [-8.8, 11.48, 41.7], [-8.16, 9.36, 40.35], [-6.59, 10.93, 37.48], [-8.71, 11.57, 36.16], [-7.12, 13.14, 34.63], [-6.5, 11.03, 33.29], [-8.24, 9.28, 44.57], [-2.99, 11.77, 43.23], [-5.11, 12.41, 41.7], [-4.47, 10.29, 40.35], [-2.9, 11.84, 37.51], [-5.0, 12.5, 36.16], [-8.04, 9.45, 34.62], [-2.83, 11.92, 33.29], [-11.01, 12.04, 44.57], [-5.75, 14.53, 43.23], [-7.88, 15.17, 41.7], [-7.23, 13.05, 40.35], [-5.67, 14.61, 37.49], [-7.8, 15.26, 36.18], [-10.86, 12.21, 34.64], [-5.56, 14.72, 33.31]], "largest_force_eV_per_A": 0.026}, "notes_on_the_results": {"known_limit": "Against measurements of liquid metals on crystals with a gap, this method's works of separation did worse than predicting no change. They are those of ideal, clean faces, and can be many times the measured ones, above all on diamond, SiC and nitrides. ", "warnings": ["HgCdTe₂'s bare levels, and so the dipole, are those of its partly filled plane, and may be far from a real surface's. So may the line-up, where the crystals hardly bond.", "The Fermi level has reached r²SCAN's own conduction band, whose carriers hold it back, so the barriers are less sure. The edges are read just behind the relaxed atoms.", "The joined cell has rearranged, moving an atom of Hg in HgCdTe₂ by 1.3 Å, and another search could end elsewhere.", "Alone, the slab of HgCdTe₂ has rearranged, moving an atom of Hg by 1.5 Å, much as in the joined cell. Its bare levels are that slab's, and the work is measured against it."]}, "run_times": ["structure search with the learned potential PET-MAD and D3 (176 atoms): 164 s on 16 vCPUs (Intel Xeon).", "r²SCAN+rVV10 potentials and edges of a bulk crystal in our DFT code (4 atoms): 4 s on 16 vCPUs (AMD EPYC).", "HSE06 band edges of a bulk crystal in our DFT code (4 atoms): 8 s on 16 vCPUs (AMD EPYC).", "r²SCAN+rVV10 relaxation of a slab in our DFT code, 3 runs (80 to 176 atoms): 212 to 1,176 s each on 16 vCPUs (Intel Xeon).", "r²SCAN+rVV10 single point of a slab in our DFT code (176 atoms): 453 s on 60 vCPUs (Intel Xeon).", "r²SCAN+rVV10 single point of a slab in our DFT code, 2 runs (80 to 96 atoms): 168 to 259 s each on 16 vCPUs (AMD EPYC, Intel Xeon)."]}